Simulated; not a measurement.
{"series": "Ordered monolayers: R–PO(OH)₂ → RPO₃* + H₂; bare W(110); 4.72 molecules per nm²", "what_changes": "the tail", "about": "These values are gathered from the members' own records, and the series may have further members that aren't given here. A pair of members is compared in the methods that have both. The methods disagree on it if two put it in opposite orders, each by more than any stated margin, and it's otherwise too close to tell if one is within that margin. Signs are counted likewise. A percentage is null where the mean size is within the margin. Agreement between methods doesn't show that they're right.", "quantities": [{"quantity": "the energy of the equation, per molecule, in eV", "methods_and_checks": ["Plane-wave PAW DFT in VASP 6.6.1, at 0 K with no vibrations. rev-vdW-DF2 relaxed the structures, and r²SCAN+rVV10, optB88-vdW and BEEF-vdW are single points on those. These calculations missed our marks against measured monolayers, as their changes of work function are off by 69 to 87%, mostly too negative, and their energies are unchecked. A second, harder search of 55 random layers found a packing over 0.1 eV lower for 3 of them, by up to 0.3 eV (16%). It moved their changes of work function, which depend strongly on the packing, by about 0.14 eV (12%) on average, and by up to 1.6 eV."], "members": [{"member": "R = butyl", "rev-vdW-DF2": -3.66, "r²SCAN+rVV10": -3.84, "optB88-vdW": -3.91, "BEEF-vdW": -3.15}, {"member": "R = phenyl", "rev-vdW-DF2": -3.75, "r²SCAN+rVV10": -3.97, "optB88-vdW": -4.01, "BEEF-vdW": -3.19}, {"member": "R = octyl", "rev-vdW-DF2": -4.0, "r²SCAN+rVV10": -4.19, "optB88-vdW": -4.39, "BEEF-vdW": -3.45}, {"member": "R = dodecyl", "rev-vdW-DF2": -4.35, "r²SCAN+rVV10": -4.54, "optB88-vdW": -4.88, "BEEF-vdW": -3.72}, {"member": "R = octadecyl", "rev-vdW-DF2": -4.89, "r²SCAN+rVV10": -5.07, "optB88-vdW": -5.63, "BEEF-vdW": -4.17}], "agreement": {"margin": 0.1, "all methods": {"on_each_member's_sign": {"agree": 5, "disagree": 0}, "on_each_pair's_order": {"agree": 9, "disagree": 0, "too_close_to_tell": 1}}, "r²SCAN+rVV10 against rev-vdW-DF2": {"on_each_member's_sign": {"agree": 5, "disagree": 0}, "on_each_pair's_order": {"agree": 9, "disagree": 0, "too_close_to_tell": 1}, "mean_difference": -0.192, "mean_absolute_difference_as_percent_of_the_mean_size": 4.6, "mean_absolute_difference_in_changes_between_members_as_percent_of_their_mean_size": 2.9}, "optB88-vdW against rev-vdW-DF2": {"on_each_member's_sign": {"agree": 5, "disagree": 0}, "on_each_pair's_order": {"agree": 9, "disagree": 0, "too_close_to_tell": 1}, "mean_difference": -0.434, "mean_absolute_difference_as_percent_of_the_mean_size": 10.5, "mean_absolute_difference_in_changes_between_members_as_percent_of_their_mean_size": 40.8}, "BEEF-vdW against rev-vdW-DF2": {"on_each_member's_sign": {"agree": 5, "disagree": 0}, "on_each_pair's_order": {"agree": 9, "disagree": 0, "too_close_to_tell": 1}, "mean_difference": 0.594, "mean_absolute_difference_as_percent_of_the_mean_size": 14.4, "mean_absolute_difference_in_changes_between_members_as_percent_of_their_mean_size": 16.3}}}, {"quantity": "the change of work function, in eV", "methods_and_checks": ["Plane-wave PAW DFT in VASP 6.6.1, at 0 K with no vibrations. rev-vdW-DF2 relaxed the structures, and r²SCAN+rVV10, optB88-vdW and BEEF-vdW are single points on those. These calculations missed our marks against measured monolayers, as their changes of work function are off by 69 to 87%, mostly too negative, and their energies are unchecked. A second, harder search of 55 random layers found a packing over 0.1 eV lower for 3 of them, by up to 0.3 eV (16%). It moved their changes of work function, which depend strongly on the packing, by about 0.14 eV (12%) on average, and by up to 1.6 eV."], "members": [{"member": "R = butyl", "rev-vdW-DF2": -1.74, "r²SCAN+rVV10": -1.76, "optB88-vdW": -1.68, "BEEF-vdW": -1.6}, {"member": "R = phenyl", "rev-vdW-DF2": -1.8, "r²SCAN+rVV10": -1.85, "optB88-vdW": -1.73, "BEEF-vdW": -1.68}, {"member": "R = octyl", "rev-vdW-DF2": -1.74, "r²SCAN+rVV10": -1.76, "optB88-vdW": -1.67, "BEEF-vdW": -1.59}, {"member": "R = dodecyl", "rev-vdW-DF2": -1.74, "r²SCAN+rVV10": -1.76, "optB88-vdW": -1.67, "BEEF-vdW": -1.59}, {"member": "R = octadecyl", "rev-vdW-DF2": -1.73, "r²SCAN+rVV10": -1.75, "optB88-vdW": -1.66, "BEEF-vdW": -1.58}], "agreement": {"margin": 0.3, "all methods": {"on_each_member's_sign": {"agree": 5, "disagree": 0}, "on_each_pair's_order": {"agree": 0, "disagree": 0, "too_close_to_tell": 10}}, "r²SCAN+rVV10 against rev-vdW-DF2": {"on_each_member's_sign": {"agree": 5, "disagree": 0}, "on_each_pair's_order": {"agree": 0, "disagree": 0, "too_close_to_tell": 10}, "mean_difference": -0.026, "mean_absolute_difference_as_percent_of_the_mean_size": 1.5, "mean_absolute_difference_in_changes_between_members_as_percent_of_their_mean_size": null}, "optB88-vdW against rev-vdW-DF2": {"on_each_member's_sign": {"agree": 5, "disagree": 0}, "on_each_pair's_order": {"agree": 0, "disagree": 0, "too_close_to_tell": 10}, "mean_difference": 0.068, "mean_absolute_difference_as_percent_of_the_mean_size": 3.9, "mean_absolute_difference_in_changes_between_members_as_percent_of_their_mean_size": null}, "BEEF-vdW against rev-vdW-DF2": {"on_each_member's_sign": {"agree": 5, "disagree": 0}, "on_each_pair's_order": {"agree": 0, "disagree": 0, "too_close_to_tell": 10}, "mean_difference": 0.142, "mean_absolute_difference_as_percent_of_the_mean_size": 8.1, "mean_absolute_difference_in_changes_between_members_as_percent_of_their_mean_size": null}}}]}